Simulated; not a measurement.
{"formula": "Sr7CaRh2O12", "space_group": "R32", "property": "Bader charges", "method": {"name": "r²SCAN, with Bader's analysis of the density", "program": "our DFT code", "known_error": "In our tests on over 100 crystals, our DFT code's and VASP's mean charges of an element differed by 0.01 e in the median, and by about 0.3 e at most, in perchlorates, where our DFT code's match a calculation with all the electrons."}, "notes": ["Sites are numbered by element in the order of the structure's list, and are given only where an element's atoms differ by 0.05 e or more.", "A Bader charge is not an oxidation state: in a salt it's usually smaller, and in an alloy it also counts how the atoms share the space.", "Our own script averages the atoms' charges, and gives any maximum of the density on a bond between two like atoms of a non-metal or metalloid to those atoms.", "The remaining notes are on the crystal's structure and ground state.", "r²SCAN can choose the wrong magnetic order, or give one to a crystal that really has none."], "caution": "The crystal's structure or ground state is in some doubt; see the notes after the results.", "values": {"mean_charges_e": {"Sr": 1.57, "Ca": 1.51, "Rh": 1.46, "O": -1.29}, "charges_of_unlike_sites_e": {"Sr1": 1.5, "Sr2": 1.59, "Sr3": 1.59}, "mean_basin_volumes_Å3": {"Sr": 16.4, "Ca": 12.0, "Rh": 10.7, "O": 14.1}}, "structure": {"cell": {"a": 9.723, "c": 11.646}, "sites": [["Sr", "3a", 0, 0, 0], ["Sr", "9d", 0.3672, 0, 0], ["Sr", "9e", 0.635, 0, 0.5], ["Ca", "3b", 0, 0, 0.5], ["Rh", "6c", 0, 0, 0.2536], ["O", "18f", 0.0252, 0.1828, 0.1523], ["O", "18f", 0.025, 0.8445, 0.6436]], "relaxed_in": "r²SCAN", "starting_structure": "a guess, made by putting other elements into another crystal's structure, and relaxing or resizing it with learned potentials"}, "ground_state": {"method": "r²SCAN", "program": "our DFT code", "energy_above_hull_meV_per_atom": 2, "magnetic_order": "ferromagnetic"}, "notes_on_the_results": {"notes": ["The remaining notes are on the crystal's structure and ground state.", "A distortion to a lower symmetry strains the crystal by up to 0.8% and shifts atoms by up to 0.04 Å, which is averaged out in the structure that is given.", "Without a U, the gap in r²SCAN of a compound with moments on an open d shell can be several times too narrow.", "The ground state leaves out spin–orbit coupling, which is strong on Rh, and can change or remove the moments, and with them the order and any gap."]}, "run_times": {"this_property": ["Our DFT code, r²SCAN single point with Bader charges (22 atoms, 128 k-points, spin-polarised): 76 s on 16 vCPUs (AMD EPYC)."]}}